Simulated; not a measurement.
{"material": "P6₂22 NbSi₂(0001) on Fm-3m Cs₂TeCl₆(111)", "family": "metals on semiconductors and insulators", "design": {"substrate": "Cs2TeCl6", "film": "NbSi2", "fit": 1}, "method": "One abrupt interface between two stoichiometric slabs in vacuum, at 0 K, with the film strained to the substrate. Indices are on the axes of each space group's standard setting. Each crystal was relaxed beforehand in r²SCAN+rVV10 in VASP. The learned potential PET-MAD ranked its faces and endings, and with D3 chose the arrangement, and but for magnetic metals and some other magnets set the film's thinning and inner displacements and each slab's far face, which DFT holds as they are. r²SCAN+rVV10 in our DFT code (PAW, 480 eV, dipole correction) relaxed up to 6 Å on each side of the interface, and the same atoms of each slab alone, for up to three pairs of endings. The values are those of the pair with the highest work of separation less the cost of its two cuts, which is the potential's less what the bare slabs gain in DFT. Band edges are those of the unstrained bulk crystals in HSE06, plus any spin–orbit shift from r²SCAN in VASP, lined up by the atoms' potentials in each slab's middle, and followed to the interface along any field there.", "check_against_measurements": {"summary": "The barriers were compared with published measurements on 249 pairs, whatever face was measured and with a pair's two barriers related by its measured gap, and were 0.45 eV off for electrons and 0.53 for holes (root mean square), with the largest misses on wide gaps. Their differences between two substrates under one metal beat predicting none, though for electrons only narrowly without the gaps of over 5 eV, but those between two metals on one substrate didn't: they were 0.44 eV off against 0.38, though 70% of those measured at 0.2 eV or more had the right sign. The works were compared with those of 62 pairs, mostly from liquid drops on ceramics or glass and then raised by 28% (the median by which the solid metals' calculated surface energies exceed their liquids' measured surface tensions), and were 0.76 J/m² too high on average, most of all on nitrides, SiC and diamond, and their differences were worse than predicting none (1.04 against 0.54 J/m²). The dipole is unchecked. Where two metals' barriers were calculated to differ by 0.65 eV or more, the measured difference was typically a third of that, so a ranking of metals is the calculation's, and may not hold in real contacts. The 25 electron barriers that were calculated at 0.6 eV or less, with 1.5 eV or more for holes, were 0.5 eV too low on average. About a fifth of the library was added after this comparison: most of its magnets, ordered alloys and semimetals, every crystal of over 24 atoms, and those with Pr, Nd or a noble gas. Eleven electron barriers with those metals, seven of them Cr's, were then 0.77 eV off, or 0.43 without Cr on BN, which was 2.2 eV too low. Three more were stopped unfinished.", "properties": {"electron barrier": {"bar": "missed, with an error in a change of substrate of 0.63 eV, against a bar of 0.40 and 1.31 for predicting no change", "least_change_taken_as_resolved": "0.65 eV"}, "hole barrier": {"bar": "missed, with an error in a change of substrate of 0.80 eV, against a bar of 0.40 and 1.71 for predicting no change", "least_change_taken_as_resolved": "0.8 eV"}}, "failed": {"a barrier's change between two metals on one substrate": "an error of 0.44 eV, against a bar of 0.40 and 0.38 for predicting no change", "work of separation": "an error in a change of 1.04 J/m², against a bar of 0.45 and 0.54 for predicting no change"}}, "known_limit": "Against measurements of liquid metals on crystals with a gap, this method's works of separation did worse than predicting no change. They are those of ideal, clean faces, and can be many times the measured ones, above all on diamond, SiC and nitrides. Our DFT code often warns that a k-mesh, which is shifted off Γ, lacks the crystal's symmetry. For 107 bulk crystals with that warning, the HSE06 gaps were within 0.1 eV of VASP's. Its effect on the slabs is untested.", "warnings": ["Nothing tests how far the two crystals would react in time, or whether this interface could be grown. Other faces, endings or oxygen contents can give very different values."], "caution": "Some of these results are doubtful; see the notes after them.", "substrate": {"formula": "Cs2TeCl6", "space_group": "Fm-3m", "lattice_lengths_A": [10.383, 10.383, 10.383], "face": "(111)", "cells_in_the_ending": 1, "outer_planes_before_relaxing": "CsCl₃, Te at 1.5 Å, CsCl₃ at 3.0 Å", "on_the_relaxed_bare_face": "each element's outermost atom lies at a depth of 0.0 Å for Cl, 0.1 Å for Cs and 1.4 Å for Te", "hse06_gap_eV": 3.19, "r2scan_rvv10_gap_without_spin_orbit_coupling_eV": 2.78, "spin_orbit_coupling_included": true, "bare_ionisation_energy_eV": 6.44, "bare_electron_affinity_eV": 3.25}, "film": {"formula": "NbSi2", "space_group": "P6_222", "lattice_lengths_A": [4.785, 4.785, 6.576], "face": "(0001)", "cells_in_the_ending": 1, "outer_planes_before_relaxing": "NbSi₂, NbSi₂ at 2.2 Å", "on_the_relaxed_bare_face": "each element's outermost atom lies at a depth of 0.0 Å for Si and 0.1 Å for Nb", "note": "The lattice lengths are the unstrained crystal's, and the bare levels the strained film's.", "bare_work_function_eV": 4.14}, "fit": "7 cells of NbSi₂(0001) on 3 of Cs₂TeCl₆(111), with [1-540] along [1-21], in 140.0 Å² and 234 atoms; the film is strained by +0.4% and +0.4% in the plane and +0.0% along its normal", "values": {"electron_barrier_eV": 1.05, "hole_barrier_eV": 2.14, "work_of_separation_J_per_m2": 0.83, "shortest_distance_across_A": 2.39, "interface_dipole_eV": -0.16}, "standard_errors": {}, "definitions": {"electron_barrier_eV": "The substrate's conduction edge less the Fermi level.", "hole_barrier_eV": "The Fermi level less the substrate's valence edge.", "work_of_separation_J_per_m2": "The energy to part the interface into two relaxed slabs, with the film still strained.", "shortest_distance_across_A": "The shortest distance between an atom of the substrate and one of the film.", "interface_dipole_eV": "How far joining raises the film's levels against the substrate's, from where a common vacuum level puts them."}, "search": ["the learned potential PET-MAD, with D3's dispersion, relaxed 32 placings, and has a work of separation of 1.09 J/m² for this one", "Cs₂TeCl₆ ends, before relaxing and in one cell of its face, in CsCl₃, Te at 1.5 Å, CsCl₃ at 3.0 Å", "NbSi₂ ends, before relaxing and in one cell of its face, in NbSi₂, NbSi₂ at 2.2 Å", "NbSi₂ is chiral, and the search may have laid it in either hand"], "other_endings": [], "bonding": "shortest distance across 2.39 Å (Nb–Cl, the film's atom first); contacts within 1.17 times their covalent radii and 0.7 Å of both atoms' shortest: Nb–Cl 5.0 per nm² at 2.39–2.54 Å, Si–Cs 1.4 per nm² at 3.80–4.13 Å", "structure": {"cell_A": [[0.0, 12.716, 0.0], [-11.013, -6.358, 0.0], [0.0, 0.0, 50.4]], "symbols": "Cs Cl Cl Cl Te Cl Cl Cl Cs Cs Cl Cl Cl Te Cl Cl Cl Cs Cs Cl Cl Cl Te Cl Cl Cl Cs Cs Cl Cl Cl Te Cl Cl Cl Cs Cs Cl Cl Cl Te Cl Cl Cl Cs Cs Cl Cl Cl Te Cl Cl Cl Cs Cs Cl Cl Cl Te Cl Cl Cl Cs Cs Cl Cl Cl Te Cl Cl Cl Cs Cs Cl Cl Cl Te Cl Cl Cl Cs Cs Cl Cl Cl Te Cl Cl Cl Cs Cs Cl Cl Cl Te Cl Cl Cl Cs Cs Cl Cl Cl Te Cl Cl Cl Cs Nb Si Si Nb Si Si Nb Si Si Nb Si Si Nb Si Si Nb Si Si Nb Si Si Nb Si Si Nb Si Si Nb Si Si Nb Si Si Nb Si Si Nb Si Si Nb Si Si Nb Si Si Nb Si Si Nb Si Si Nb Si Si Nb Si Si Nb Si Si Nb Si Si Nb Si Si Nb Si Si Nb Si Si Nb Si Si Nb Si Si Nb Si Si Nb Si Si Nb Si Si Nb Si Si Nb Si Si Nb Si Si Nb Si Si Nb Si Si Nb Si Si Nb Si Si Nb Si Si Nb Si Si Nb Si Si Nb Si Si Nb Si Si Nb Si Si", "substrate_atoms": 108, "positions_from_the_learned_potential_A": [[-7.34, 4.24, 7.25], [-1.82, 1.05, 7.18], [-3.67, 4.25, 7.17], [-5.52, 1.06, 7.17], [-7.34, 0.0, 8.61], [-9.21, 5.32, 10.12], [-7.34, 2.07, 10.12], [-5.47, 5.32, 10.12], [-3.67, 2.12, 10.19], [-7.34, 0.0, 13.17], [-5.47, 3.16, 13.2], [-3.67, 0.04, 13.2], [-1.87, 3.16, 13.2], [-3.67, 2.12, 14.67], [-1.87, 1.08, 16.14], [-3.67, 4.2, 16.14], [-5.47, 1.08, 16.14], [-7.34, 4.24, 16.17], [-3.67, 2.12, 19.17], [-9.14, 5.28, 19.19], [-7.34, 2.16, 19.19], [-5.54, 5.28, 19.19], [-7.34, 4.24, 20.66], [-5.54, 3.2, 22.14], [-7.34, 6.32, 22.14], [-9.14, 3.2, 22.14], [-7.34, 0.0, 22.16], [-6.93, 4.44, 25.13], [-1.72, 1.25, 25.02], [-3.59, 4.34, 25.01], [-5.57, 1.2, 26.1], [-7.21, 1.67, 27.84], [-9.38, 5.19, 27.82], [-8.91, 2.77, 29.96], [-6.17, 6.3, 29.84], [-2.82, 2.93, 27.88], [-11.01, -2.12, 7.25], [-5.49, 7.41, 7.18], [-7.34, -2.1, 7.17], [-9.19, -5.3, 7.17], [-11.01, 6.36, 8.61], [-1.87, 5.32, 10.12], [-11.01, -4.28, 10.12], [-9.14, -1.04, 10.12], [-7.34, -4.23, 10.19], [-11.01, -6.36, 13.17], [-9.14, -3.2, 13.2], [-7.34, 6.4, 13.2], [-5.54, -3.2, 13.2], [-7.34, 8.48, 14.67], [-5.54, 7.44, 16.14], [-7.34, -2.16, 16.14], [-9.14, 7.44, 16.14], [-11.01, -2.12, 16.17], [-7.34, 8.48, 19.17], [-1.8, 5.28, 19.19], [-11.01, -4.2, 19.19], [-9.21, -1.08, 19.19], [-0.0, 4.24, 20.66], [-9.21, -3.16, 22.14], [-11.01, -0.04, 22.14], [-1.8, 3.2, 22.14], [-11.01, -6.36, 22.16], [-10.99, -1.84, 25.0], [-5.5, 7.46, 26.43], [-7.68, -2.02, 25.62], [-9.3, 7.33, 25.11], [-0.12, 0.08, 26.55], [-1.63, 5.66, 29.79], [-0.1, 1.37, 29.84], [-7.85, -1.3, 29.94], [-8.1, -4.09, 28.29], [-3.67, 10.6, 7.25], [-9.17, 1.05, 7.18], [-0.0, 10.61, 7.17], [-1.85, 7.42, 7.17], [-3.67, 6.36, 8.61], [-5.54, -1.04, 10.12], [-3.67, 8.43, 10.12], [-1.8, -1.04, 10.12], [-11.01, 2.12, 10.19], [-3.67, 6.36, 13.17], [-1.8, 9.52, 13.2], [0.0, 6.4, 13.2], [-9.21, 3.16, 13.2], [0.0, 8.48, 14.67], [-9.21, 1.08, 16.14], [-11.01, 4.2, 16.14], [-1.8, 7.44, 16.14], [-3.67, 10.6, 16.17], [0.0, 8.48, 19.17], [-5.47, -1.08, 19.19], [-3.67, 8.51, 19.19], [-1.87, 11.64, 19.19], [-3.67, -2.12, 20.66], [-1.87, 9.56, 22.14], [-3.67, -0.04, 22.14], [-5.47, -3.16, 22.14], [-3.67, 6.36, 22.16], [-4.35, -2.04, 25.28], [-9.08, 1.67, 26.26], [-0.32, 10.85, 25.18], [-2.12, 7.14, 26.38], [-3.86, 6.66, 28.07], [-5.06, 1.68, 29.88], [-3.73, 10.06, 29.94], [-2.19, -0.71, 27.78], [-0.82, 9.06, 28.71], [-4.0, -0.33, 43.17], [-6.65, -1.29, 43.23], [-6.06, 1.54, 43.23], [-6.36, 0.12, 41.04], [-3.68, 1.05, 41.05], [-9.05, -0.8, 41.06], [-7.94, -1.69, 38.88], [-5.32, -0.85, 38.87], [-7.41, 1.09, 38.87], [-4.0, -0.33, 36.69], [-6.58, -1.3, 36.72], [-6.15, 1.54, 36.71], [-6.36, 0.12, 34.58], [-3.69, 1.06, 34.49], [-9.04, -0.81, 34.51], [-7.93, -1.67, 32.29], [-5.26, -0.82, 32.43], [-7.45, 1.07, 32.45], [-7.15, -3.97, 43.17], [-9.8, -4.93, 43.23], [-9.21, -2.1, 43.23], [-9.51, -3.51, 41.04], [-6.82, -2.59, 41.05], [-1.18, 1.92, 41.06], [-0.07, 1.03, 38.88], [-8.47, -4.48, 38.87], [-10.55, -2.54, 38.87], [-7.15, -3.97, 36.69], [-9.73, -4.92, 36.7], [-9.3, -2.1, 36.7], [-9.51, -3.5, 34.54], [-6.85, -2.57, 34.51], [-1.17, 1.92, 34.47], [-0.08, 1.06, 32.25], [-8.41, -4.42, 32.34], [-10.59, -2.54, 32.37], [-2.43, 7.84, 43.17], [-5.08, 6.88, 43.23], [-4.49, 9.71, 43.23], [-4.79, 8.3, 41.04], [-2.1, 9.22, 41.05], [-7.47, 7.37, 41.06], [-6.37, 6.48, 38.88], [-3.75, 7.33, 38.87], [-5.83, 9.27, 38.87], [-2.43, 7.84, 36.68], [-5.01, 6.89, 36.7], [-4.58, 9.71, 36.71], [-4.78, 8.3, 34.54], [-2.12, 9.24, 34.49], [-7.45, 7.36, 34.48], [-6.34, 6.48, 32.27], [-3.69, 7.35, 32.38], [-5.92, 9.22, 32.39], [-10.29, 5.12, 43.17], [-1.93, 10.51, 43.23], [-1.34, 0.63, 43.23], [-1.64, -0.79, 41.04], [-9.97, 6.5, 41.05], [-4.33, -1.71, 41.06], [-3.22, 10.11, 38.88], [-0.6, 10.96, 38.87], [-2.69, 0.19, 38.87], [-10.3, 5.12, 36.68], [-1.86, 10.52, 36.7], [-1.43, 0.63, 36.69], [-1.64, -0.78, 34.54], [-9.99, 6.52, 34.47], [-4.3, -1.73, 34.51], [-3.24, 10.13, 32.27], [-0.54, 11.02, 32.32], [-2.73, 0.15, 32.35], [-5.57, 4.21, 43.17], [-8.22, 3.25, 43.23], [-7.64, 6.08, 43.23], [-7.94, 4.66, 41.04], [-5.25, 5.59, 41.05], [-10.62, 3.74, 41.06], [-9.51, 2.85, 38.88], [-6.89, 3.7, 38.87], [-8.98, 5.64, 38.87], [-5.58, 4.21, 36.69], [-8.15, 3.26, 36.7], [-7.73, 6.08, 36.7], [-7.93, 4.67, 34.55], [-5.26, 5.6, 34.48], [-10.61, 3.74, 34.49], [-9.48, 2.82, 32.31], [-6.79, 3.75, 32.41], [-9.02, 5.62, 32.35], [-0.85, 3.3, 43.17], [-3.5, 2.34, 43.23], [-2.92, 5.17, 43.23], [-3.22, 3.76, 41.04], [-0.53, 4.68, 41.05], [-5.9, 2.83, 41.06], [-4.79, 1.94, 38.88], [-2.18, 2.79, 38.87], [-4.26, 4.73, 38.87], [-0.86, 3.3, 36.68], [-3.43, 2.34, 36.71], [-3.0, 5.17, 36.71], [-3.22, 3.75, 34.57], [-0.56, 4.7, 34.48], [-5.87, 2.81, 34.51], [-4.83, 1.92, 32.29], [-2.17, 2.86, 32.35], [-4.27, 4.65, 32.36], [-8.72, 0.58, 43.17], [-0.36, 5.97, 43.23], [-10.78, 2.45, 43.23], [-0.07, 7.39, 41.04], [-8.4, 1.96, 41.05], [-2.75, 6.46, 41.06], [-1.65, 5.57, 38.88], [-10.04, 0.06, 38.87], [-1.11, 8.36, 38.87], [-8.73, 0.58, 36.69], [-0.29, 5.98, 36.7], [-10.87, 2.45, 36.71], [-0.08, 7.4, 34.56], [-8.43, 1.98, 34.52], [-2.73, 6.44, 34.49], [-1.64, 5.58, 32.26], [-10.0, 0.13, 32.38], [-1.13, 8.34, 32.36]], "relaxed_positions_A": [[-7.34, 4.24, 7.25], [-1.82, 1.05, 7.18], [-3.67, 4.25, 7.17], [-5.52, 1.06, 7.17], [-7.34, 0.0, 8.61], [-9.21, 5.32, 10.12], [-7.34, 2.07, 10.12], [-5.47, 5.32, 10.12], [-3.67, 2.12, 10.19], [-7.34, 0.0, 13.17], [-5.47, 3.16, 13.2], [-3.67, 0.04, 13.2], [-1.87, 3.16, 13.2], [-3.67, 2.12, 14.67], [-1.87, 1.08, 16.14], [-3.67, 4.2, 16.14], [-5.47, 1.08, 16.14], [-7.34, 4.24, 16.17], [-3.67, 2.12, 19.17], [-9.14, 5.28, 19.19], [-7.34, 2.16, 19.19], [-5.54, 5.28, 19.19], [-7.34, 4.24, 20.66], [-5.54, 3.2, 22.14], [-7.34, 6.32, 22.14], [-9.14, 3.2, 22.14], [-7.34, 0.0, 22.16], [-7.0, 4.52, 25.15], [-1.8, 1.23, 24.98], [-3.63, 4.42, 24.96], [-5.52, 1.25, 26.01], [-7.17, 1.66, 27.73], [-9.42, 5.33, 27.89], [-8.79, 2.88, 29.91], [-6.21, 6.34, 29.74], [-2.86, 2.95, 27.81], [-11.01, -2.12, 7.25], [-5.49, 7.41, 7.18], [-7.34, -2.1, 7.17], [-9.19, -5.3, 7.17], [-11.01, 6.36, 8.61], [-1.87, 5.32, 10.12], [-11.01, -4.28, 10.12], [-9.14, -1.04, 10.12], [-7.34, -4.23, 10.19], [-11.01, -6.36, 13.17], [-9.14, -3.2, 13.2], [-7.34, 6.4, 13.2], [-5.54, -3.2, 13.2], [-7.34, 8.48, 14.67], [-5.54, 7.44, 16.14], [-7.34, -2.16, 16.14], [-9.14, 7.44, 16.14], [-11.01, -2.12, 16.17], [-7.34, 8.48, 19.17], [-1.8, 5.28, 19.19], [-11.01, -4.2, 19.19], [-9.21, -1.08, 19.19], [0.0, 4.24, 20.66], [-9.21, -3.16, 22.14], [-11.01, -0.04, 22.14], [-1.8, 3.2, 22.14], [-11.01, -6.36, 22.16], [-10.99, -1.94, 25.0], [-5.4, 7.49, 26.4], [-7.6, -1.88, 25.4], [-9.32, 7.38, 25.08], [-0.17, 0.17, 26.58], [-1.53, 5.65, 29.68], [-0.13, 1.56, 29.72], [-7.86, -1.23, 29.86], [-8.06, -3.97, 28.1], [-3.67, 10.6, 7.25], [-9.17, 1.05, 7.18], [-0.0, 10.61, 7.17], [-1.85, 7.42, 7.17], [-3.67, 6.36, 8.61], [-5.54, -1.04, 10.12], [-3.67, 8.43, 10.12], [-1.8, -1.04, 10.12], [-11.01, 2.12, 10.19], [-3.67, 6.36, 13.17], [-1.8, 9.52, 13.2], [0.0, 6.4, 13.2], [-9.21, 3.16, 13.2], [0.0, 8.48, 14.67], [-9.21, 1.08, 16.14], [-11.01, 4.2, 16.14], [-1.8, 7.44, 16.14], [-3.67, 10.6, 16.17], [0.0, 8.48, 19.17], [-5.47, -1.08, 19.19], [-3.67, 8.51, 19.19], [-1.87, 11.64, 19.19], [-3.67, -2.12, 20.66], [-1.87, 9.56, 22.14], [-3.67, -0.04, 22.14], [-5.47, -3.16, 22.14], [-3.67, 6.36, 22.16], [-4.22, -1.96, 25.26], [-9.05, 1.73, 26.21], [-0.35, 10.82, 25.21], [-2.05, 7.08, 26.41], [-3.82, 6.65, 28.05], [-5.02, 1.54, 29.79], [-3.77, 9.99, 29.87], [-2.17, -0.64, 27.87], [-0.73, 9.12, 28.61], [-3.98, -0.31, 43.17], [-6.63, -1.27, 43.23], [-6.05, 1.56, 43.23], [-6.35, 0.14, 41.04], [-3.66, 1.07, 41.05], [-9.03, -0.78, 41.05], [-7.92, -1.67, 38.88], [-5.3, -0.82, 38.87], [-7.39, 1.12, 38.87], [-3.99, -0.31, 36.67], [-6.55, -1.28, 36.71], [-6.15, 1.56, 36.71], [-6.34, 0.14, 34.56], [-3.66, 1.1, 34.46], [-9.03, -0.81, 34.48], [-7.94, -1.66, 32.21], [-5.2, -0.79, 32.43], [-7.48, 1.06, 32.45], [-7.13, -3.94, 43.17], [-9.78, -4.91, 43.23], [-9.19, -2.07, 43.23], [-9.49, -3.49, 41.04], [-6.81, -2.56, 41.05], [-1.16, 1.94, 41.05], [-0.06, 1.05, 38.88], [-8.45, -4.46, 38.87], [-10.54, -2.52, 38.87], [-7.14, -3.95, 36.67], [-9.69, -4.91, 36.7], [-9.29, -2.07, 36.7], [-9.51, -3.48, 34.55], [-6.86, -2.51, 34.51], [-1.15, 1.92, 34.45], [-0.07, 1.13, 32.15], [-8.48, -4.37, 32.31], [-10.52, -2.53, 32.35], [-2.41, 7.86, 43.17], [-5.06, 6.9, 43.23], [-4.47, 9.73, 43.23], [-4.77, 8.32, 41.04], [-2.09, 9.24, 41.05], [-7.46, 7.39, 41.05], [-6.35, 6.5, 38.88], [-3.73, 7.35, 38.87], [-5.82, 9.29, 38.87], [-2.41, 7.87, 36.67], [-4.98, 6.9, 36.67], [-4.57, 9.72, 36.69], [-4.77, 8.32, 34.48], [-2.09, 9.27, 34.45], [-7.46, 7.38, 34.43], [-6.31, 6.51, 32.25], [-3.64, 7.34, 32.32], [-6.03, 9.24, 32.39], [-10.28, 5.14, 43.17], [-1.91, 10.53, 43.23], [-1.33, 0.65, 43.23], [-1.63, -0.76, 41.04], [-9.95, 6.52, 41.05], [-4.31, -1.69, 41.05], [-3.2, 10.14, 38.88], [-0.58, 10.98, 38.87], [-2.67, 0.21, 38.87], [-10.28, 5.14, 36.66], [-1.83, 10.53, 36.69], [-1.42, 0.65, 36.69], [-1.63, -0.76, 34.53], [-10.0, 6.57, 34.46], [-4.27, -1.74, 34.5], [-3.2, 10.18, 32.2], [-0.65, 11.09, 32.24], [-2.63, 0.12, 32.29], [-5.56, 4.23, 43.17], [-8.2, 3.27, 43.23], [-7.62, 6.1, 43.23], [-7.92, 4.69, 41.04], [-5.23, 5.61, 41.05], [-10.6, 3.76, 41.05], [-9.49, 2.87, 38.88], [-6.88, 3.72, 38.87], [-8.96, 5.66, 38.87], [-5.56, 4.24, 36.67], [-8.12, 3.3, 36.68], [-7.71, 6.09, 36.66], [-7.93, 4.69, 34.45], [-5.22, 5.62, 34.44], [-10.61, 3.75, 34.44], [-9.48, 2.8, 32.27], [-6.61, 3.77, 32.42], [-9.14, 5.66, 32.29], [-0.84, 3.32, 43.17], [-3.49, 2.36, 43.23], [-2.9, 5.19, 43.23], [-3.2, 3.78, 41.04], [-0.51, 4.7, 41.05], [-5.88, 2.85, 41.05], [-4.78, 1.96, 38.88], [-2.16, 2.81, 38.87], [-4.24, 4.75, 38.87], [-0.84, 3.32, 36.67], [-3.4, 2.36, 36.7], [-3.0, 5.2, 36.7], [-3.19, 3.77, 34.55], [-0.55, 4.74, 34.48], [-5.83, 2.79, 34.52], [-4.79, 1.92, 32.23], [-2.21, 2.9, 32.31], [-4.16, 4.64, 32.29], [-8.7, 0.6, 43.17], [-0.34, 5.99, 43.23], [-10.77, 2.47, 43.23], [-0.05, 7.41, 41.04], [-8.38, 1.98, 41.05], [-2.74, 6.49, 41.05], [-1.63, 5.6, 38.88], [-10.02, 0.08, 38.87], [-1.1, 8.38, 38.87], [-8.71, 0.6, 36.68], [-0.26, 5.99, 36.7], [-10.86, 2.49, 36.69], [-0.06, 7.42, 34.56], [-8.41, 2.02, 34.51], [-2.7, 6.45, 34.47], [-1.6, 5.59, 32.21], [-10.05, 0.18, 32.34], [-1.03, 8.31, 32.3]], "largest_force_eV_per_A": 0.072}, "notes_on_the_results": {"warnings": ["The joined cell has rearranged, moving an atom of Cl in Cs₂TeCl₆ by 3.1 Å, and another search could end elsewhere.", "The crystals have begun to react or mix, and the values include that. These atoms have lost at least half of their shortest bonds to their own crystal, and are bonded to the other: 3 Cl of Cs₂TeCl₆ (from Te to Nb)."]}, "run_times": ["structure search with the learned potential PET-MAD and D3 (234 atoms): 613 s on 16 vCPUs (AMD EPYC).", "r²SCAN+rVV10 potentials and edges of a bulk crystal in our DFT code (9 atoms): 7 s on 16 vCPUs (AMD EPYC).", "HSE06 band edges of a bulk crystal in our DFT code (9 atoms): 10 s on 16 vCPUs (AMD EPYC).", "r²SCAN+rVV10 relaxation of a slab in our DFT code, 3 runs (108 to 234 atoms): 99 to 2,934 s each on 16 vCPUs (Intel Xeon).", "r²SCAN+rVV10 single point of a slab in our DFT code (234 atoms): 382 s on 60 vCPUs (AMD EPYC).", "r²SCAN+rVV10 single point of a slab in our DFT code, 2 runs (108 to 126 atoms): 154 to 333 s each on 16 vCPUs (AMD EPYC, Intel Xeon)."]}